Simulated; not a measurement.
{"series": "Diffusion of Ga along the Σ5 (210)[001] symmetric tilt boundary of metals", "what_changes": "the host", "about": "These values are gathered from the members' own records, and the series may have further members that aren't given here. A pair of members is compared in the methods that have both. The methods disagree on it if two put it in opposite orders, each by more than any stated margin, and it's otherwise too close to tell if one is within that margin. Signs are counted likewise. A percentage is null where the mean size is within the margin. Agreement between methods doesn't show that they're right.", "quantities": [{"quantity": "activation energy in the easiest direction, in eV", "methods_and_checks": ["r²SCAN forms and saddles in the DFT code, from a learned potential's search, with the other methods as single points on those structures, scaled to their own lattices. They're at 0 K, with one defect in a small periodic cell. Each activation energy counts from the lowest state in its own cell, so a boundary that binds the mover can have a higher one than the crystal and still carry more. H, B, C, N and O were made to travel only as interstitials. This sort missed its lab check, of activation energies in metals. Differences between guests in one metal were off by 0.41 eV, or 148% of their measured size. Differences between metals' self-diffusion were off by 0.50 eV, or 54% of their measured size. Most guests' measurements are of the triple product, which includes segregation, and were compared with the route's top over the guest in the perfect crystal. The median of three of our higher-energy boundaries stood for a polycrystal. Each was taken in its easiest direction, though a real polycrystal needs the harder ones too."], "members": [{"member": "Al (fcc)", "r²SCAN": 0.74, "PBEsol": 0.54, "RPBE": 0.54}, {"member": "Cu (fcc)", "r²SCAN": 0.84, "PBEsol": 0.81, "RPBE": 0.67}, {"member": "Mo (bcc)", "note": "For Ga in place of Mo, with one Mo vacancy, at the boundary: in this narrow cell it can travel through its periodic image, by a closed row of displaced atoms or by leaving a part of itself behind, which is no lone defect's route. Such forms, and the hops whose proposed paths do so, were set aside. For Ga as an interstitial, or on a site beside an interstitial Mo atom, at the boundary: in this narrow cell it can travel through its periodic image, by a closed row of displaced atoms or by leaving a part of itself behind, which is no lone defect's route. Such forms, and the hops whose proposed paths do so, were set aside. ", "r²SCAN": 2.47, "PBEsol": 2.4, "RPBE": 2.31}, {"member": "Rh (fcc)", "r²SCAN": 1.79, "PBEsol": 1.95, "RPBE": 1.68}, {"member": "Ir (fcc)", "r²SCAN": 2.59, "PBEsol": 2.69, "RPBE": 2.43}], "agreement": {"margin": 0.05, "all methods": {"on_each_member's_sign": {"agree": 5, "disagree": 0}, "on_each_pair's_order": {"agree": 10, "disagree": 0}}, "PBEsol against r²SCAN": {"on_each_member's_sign": {"agree": 5, "disagree": 0}, "on_each_pair's_order": {"agree": 10, "disagree": 0}, "mean_difference": -0.008, "mean_absolute_difference_as_percent_of_the_mean_size": 6.6, "mean_absolute_difference_in_changes_between_members_as_percent_of_their_mean_size": 16.7}, "RPBE against r²SCAN": {"on_each_member's_sign": {"agree": 5, "disagree": 0}, "on_each_pair's_order": {"agree": 10, "disagree": 0}, "mean_difference": -0.16, "mean_absolute_difference_as_percent_of_the_mean_size": 9.5, "mean_absolute_difference_in_changes_between_members_as_percent_of_their_mean_size": 3.6}}}, {"quantity": "segregation energy of the lowest state, in eV (negative where it's bound)", "methods_and_checks": ["r²SCAN forms and saddles in the DFT code, from a learned potential's search, with the other methods as single points on those structures, scaled to their own lattices. They're at 0 K, with one defect in a small periodic cell. Each activation energy counts from the lowest state in its own cell, so a boundary that binds the mover can have a higher one than the crystal and still carry more. H, B, C, N and O were made to travel only as interstitials. This sort missed its lab check, of activation energies in metals. Differences between guests in one metal were off by 0.41 eV, or 148% of their measured size. Differences between metals' self-diffusion were off by 0.50 eV, or 54% of their measured size. Most guests' measurements are of the triple product, which includes segregation, and were compared with the route's top over the guest in the perfect crystal. The median of three of our higher-energy boundaries stood for a polycrystal. Each was taken in its easiest direction, though a real polycrystal needs the harder ones too."], "members": [{"member": "Al (fcc)", "r²SCAN": -0.28, "PBEsol": -0.21, "RPBE": -0.2}, {"member": "Cu (fcc)", "r²SCAN": -0.2, "PBEsol": -0.22, "RPBE": -0.16}, {"member": "Mo (bcc)", "note": "For Ga in place of Mo, with one Mo vacancy, at the boundary: in this narrow cell it can travel through its periodic image, by a closed row of displaced atoms or by leaving a part of itself behind, which is no lone defect's route. Such forms, and the hops whose proposed paths do so, were set aside. For Ga as an interstitial, or on a site beside an interstitial Mo atom, at the boundary: in this narrow cell it can travel through its periodic image, by a closed row of displaced atoms or by leaving a part of itself behind, which is no lone defect's route. Such forms, and the hops whose proposed paths do so, were set aside. ", "r²SCAN": -0.69, "PBEsol": -0.61, "RPBE": -0.61}, {"member": "Rh (fcc)", "r²SCAN": -0.46, "PBEsol": -0.52, "RPBE": -0.43}, {"member": "Ir (fcc)", "r²SCAN": -0.7, "PBEsol": -0.75, "RPBE": -0.66}], "agreement": {"margin": 0.05, "all methods": {"on_each_member's_sign": {"agree": 5, "disagree": 0}, "on_each_pair's_order": {"agree": 8, "disagree": 0, "too_close_to_tell": 2}}, "PBEsol against r²SCAN": {"on_each_member's_sign": {"agree": 5, "disagree": 0}, "on_each_pair's_order": {"agree": 8, "disagree": 0, "too_close_to_tell": 2}, "mean_difference": 0.004, "mean_absolute_difference_as_percent_of_the_mean_size": 12.0, "mean_absolute_difference_in_changes_between_members_as_percent_of_their_mean_size": 28.4}, "RPBE against r²SCAN": {"on_each_member's_sign": {"agree": 5, "disagree": 0}, "on_each_pair's_order": {"agree": 8, "disagree": 0, "too_close_to_tell": 2}, "mean_difference": 0.054, "mean_absolute_difference_as_percent_of_the_mean_size": 11.6, "mean_absolute_difference_in_changes_between_members_as_percent_of_their_mean_size": 9.9}}}, {"quantity": "activation energy in the easiest direction less the perfect crystal's, in eV", "methods_and_checks": ["r²SCAN forms and saddles in the DFT code, from a learned potential's search, with the other methods as single points on those structures, scaled to their own lattices. They're at 0 K, with one defect in a small periodic cell. Each activation energy counts from the lowest state in its own cell, so a boundary that binds the mover can have a higher one than the crystal and still carry more. H, B, C, N and O were made to travel only as interstitials. This sort missed its lab check, of activation energies in metals. Differences between guests in one metal were off by 0.41 eV, or 148% of their measured size. Differences between metals' self-diffusion were off by 0.50 eV, or 54% of their measured size. Most guests' measurements are of the triple product, which includes segregation, and were compared with the route's top over the guest in the perfect crystal. The median of three of our higher-energy boundaries stood for a polycrystal. Each was taken in its easiest direction, though a real polycrystal needs the harder ones too."], "members": [{"member": "Al (fcc)", "r²SCAN": -0.67, "PBEsol": -0.78, "RPBE": -0.63}, {"member": "Cu (fcc)", "r²SCAN": -1.04, "PBEsol": -1.16, "RPBE": -0.94}, {"member": "Mo (bcc)", "note": "For Ga in place of Mo, with one Mo vacancy, at the boundary: in this narrow cell it can travel through its periodic image, by a closed row of displaced atoms or by leaving a part of itself behind, which is no lone defect's route. Such forms, and the hops whose proposed paths do so, were set aside. For Ga as an interstitial, or on a site beside an interstitial Mo atom, at the boundary: in this narrow cell it can travel through its periodic image, by a closed row of displaced atoms or by leaving a part of itself behind, which is no lone defect's route. Such forms, and the hops whose proposed paths do so, were set aside. ", "r²SCAN": -1.85, "PBEsol": -1.75, "RPBE": -1.56}, {"member": "Rh (fcc)", "r²SCAN": -1.58, "PBEsol": -1.76, "RPBE": -1.46}, {"member": "Ir (fcc)", "r²SCAN": -1.36, "PBEsol": -1.6, "RPBE": -1.3}], "agreement": {"margin": 0.05, "all methods": {"on_each_member's_sign": {"agree": 5, "disagree": 0}, "on_each_pair's_order": {"agree": 9, "disagree": 0, "too_close_to_tell": 1}}, "PBEsol against r²SCAN": {"on_each_member's_sign": {"agree": 5, "disagree": 0}, "on_each_pair's_order": {"agree": 9, "disagree": 0, "too_close_to_tell": 1}, "mean_difference": -0.11, "mean_absolute_difference_as_percent_of_the_mean_size": 11.5, "mean_absolute_difference_in_changes_between_members_as_percent_of_their_mean_size": 25.9}, "RPBE against r²SCAN": {"on_each_member's_sign": {"agree": 5, "disagree": 0}, "on_each_pair's_order": {"agree": 10, "disagree": 0}, "mean_difference": 0.122, "mean_absolute_difference_as_percent_of_the_mean_size": 9.4, "mean_absolute_difference_in_changes_between_members_as_percent_of_their_mean_size": 19.3}}}, {"quantity": "activation energy of that mover's dilute flux in the easiest direction less the perfect crystal's, in eV (with the segregation energy counted)", "methods_and_checks": ["r²SCAN forms and saddles in the DFT code, from a learned potential's search, with the other methods as single points on those structures, scaled to their own lattices. They're at 0 K, with one defect in a small periodic cell. Each activation energy counts from the lowest state in its own cell, so a boundary that binds the mover can have a higher one than the crystal and still carry more. H, B, C, N and O were made to travel only as interstitials. This sort missed its lab check, of activation energies in metals. Differences between guests in one metal were off by 0.41 eV, or 148% of their measured size. Differences between metals' self-diffusion were off by 0.50 eV, or 54% of their measured size. Most guests' measurements are of the triple product, which includes segregation, and were compared with the route's top over the guest in the perfect crystal. The median of three of our higher-energy boundaries stood for a polycrystal. Each was taken in its easiest direction, though a real polycrystal needs the harder ones too."], "members": [{"member": "Al (fcc)", "r²SCAN": -0.95, "PBEsol": -0.99, "RPBE": -0.82}, {"member": "Cu (fcc)", "r²SCAN": -1.23, "PBEsol": -1.38, "RPBE": -1.11}, {"member": "Mo (bcc)", "note": "For Ga in place of Mo, with one Mo vacancy, at the boundary: in this narrow cell it can travel through its periodic image, by a closed row of displaced atoms or by leaving a part of itself behind, which is no lone defect's route. Such forms, and the hops whose proposed paths do so, were set aside. For Ga as an interstitial, or on a site beside an interstitial Mo atom, at the boundary: in this narrow cell it can travel through its periodic image, by a closed row of displaced atoms or by leaving a part of itself behind, which is no lone defect's route. Such forms, and the hops whose proposed paths do so, were set aside. ", "r²SCAN": -2.54, "PBEsol": -2.35, "RPBE": -2.17}, {"member": "Rh (fcc)", "r²SCAN": -2.04, "PBEsol": -2.28, "RPBE": -1.89}, {"member": "Ir (fcc)", "r²SCAN": -2.06, "PBEsol": -2.35, "RPBE": -1.95}], "agreement": {"margin": 0.05, "all methods": {"on_each_member's_sign": {"agree": 5, "disagree": 0}, "on_each_pair's_order": {"agree": 8, "disagree": 0, "too_close_to_tell": 2}}, "PBEsol against r²SCAN": {"on_each_member's_sign": {"agree": 5, "disagree": 0}, "on_each_pair's_order": {"agree": 8, "disagree": 0, "too_close_to_tell": 2}, "mean_difference": -0.106, "mean_absolute_difference_as_percent_of_the_mean_size": 10.3, "mean_absolute_difference_in_changes_between_members_as_percent_of_their_mean_size": 28.9}, "RPBE against r²SCAN": {"on_each_member's_sign": {"agree": 5, "disagree": 0}, "on_each_pair's_order": {"agree": 9, "disagree": 0, "too_close_to_tell": 1}, "mean_difference": 0.176, "mean_absolute_difference_as_percent_of_the_mean_size": 10.0, "mean_absolute_difference_in_changes_between_members_as_percent_of_their_mean_size": 13.7}}}]}